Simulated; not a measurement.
{"series": "Re clusters on Ag(111)", "what_changes": "the number of atoms", "about": "These values are gathered from the members' own records, and the series may have further members that aren't given here. A pair of members is compared in the methods that have both. The methods disagree on it if two put it in opposite orders, each by more than any stated margin, and it's otherwise too close to tell if one is within that margin. Signs are counted likewise. A percentage is null where the mean size is within the margin. Agreement between methods doesn't show that they're right.", "quantities": [{"quantity": "heaped less flat, for the whole cluster (positive if flat is lower), in eV", "methods_and_checks": ["Slab DFT in our DFT code, on the lowest flat and heaped clusters that a search with learned potentials and DFT found. Each semilocal method relaxed those, and any hybrid's or VASP's values are single points. A positive binding is a gain. One that breaks or much stretches a bond of the slab counts as reacted, and is used only where no other was found, or where most clusters react. A cluster is heaped if an atom sits on top of others, or stands over 1.2 Å above one and clearly further from the slab, so an upright one counts. Any other is called flat, and can be tilted, puckered or even three-dimensional. Either may be a saddle. This method missed our own marks against measurements. In r²SCAN+rVV10, dimers' binding on metals had a median error of 47% (0.09 eV; always guessing the measured median gives 34%), too strong in 6 of 14, with the right sign in 10 of 11 changes over 0.1 eV. Lone atoms' binding, nearly all on metals, had a median error of 26% (0.53 eV; always guessing the measured median gives 15%), too strong in 21 of 26, with the right sign in 48 of 62 changes over 0.1 eV. Whether the flat cluster of six is the lower gave the observed wetting in 50 of 59 pairs, and wrongly said 'wets' in 9 and 'does not wet' in 0, while guessing that metals alone are wetted gets 50. No nitride, silica or passivated face was among these. The search can miss a form's lowest cluster, and the slab, its mesh or a sheet's cell can be too small. A search of twice the effort from another seed, on 25 random pairs whose surface mostly stays intact, ended over 0.1 eV lower for 8 of 129 structures and as much higher for 1 (by at most 1.2 eV, or 11% of that one's binding against free atoms). It found 6 forms that the first hadn't, and missed 3. With a denser mesh (and a metal one layer thicker) or a wider sheet, the binding per atom of 12 clusters of four against free atoms moved by at most 0.09 eV (2%). Heaped less flat moved by at most 0.11 eV (10% of its mean size), but for one case whose new search missed the lowest heap, by 2.0 eV."], "members": [{"member": "2 atoms", "r²SCAN+rVV10": 1.1, "RPBE": 0.65, "PBEsol": 1.18}, {"member": "4 atoms", "r²SCAN+rVV10": 0.93, "RPBE": 0.49, "PBEsol": 0.64}, {"member": "5 atoms", "note": "Its flat form's atoms differ in height by 1.0 Å, so that form isn't a level layer. A reacted structure lies 0.6 eV lower in r²SCAN+rVV10. Its own record lists doubts.", "r²SCAN+rVV10": -1.21, "RPBE": -1.03, "PBEsol": -1.09}, {"member": "6 atoms", "note": "Its own record lists doubts.", "r²SCAN+rVV10": -1.14, "RPBE": -1.91, "PBEsol": -1.52}], "agreement": {"margin": 0.05, "all methods": {"on_each_member's_sign": {"agree": 4, "disagree": 0}, "on_each_pair's_order": {"agree": 5, "disagree": 1}}, "RPBE against r²SCAN+rVV10": {"on_each_member's_sign": {"agree": 4, "disagree": 0}, "on_each_pair's_order": {"agree": 5, "disagree": 1}, "mean_difference": -0.37, "mean_absolute_difference_as_percent_of_the_mean_size": 42.0, "mean_absolute_difference_in_changes_between_members_as_percent_of_their_mean_size": 31.8}, "PBEsol against r²SCAN+rVV10": {"on_each_member's_sign": {"agree": 4, "disagree": 0}, "on_each_pair's_order": {"agree": 5, "disagree": 1}, "mean_difference": -0.118, "mean_absolute_difference_as_percent_of_the_mean_size": 19.9, "mean_absolute_difference_in_changes_between_members_as_percent_of_their_mean_size": 20.8}}}, {"quantity": "binding of the last atom, against a lone adatom, in eV", "methods_and_checks": ["Slab DFT in our DFT code, on the lowest flat and heaped clusters that a search with learned potentials and DFT found. Each semilocal method relaxed those, and any hybrid's or VASP's values are single points. A positive binding is a gain. One that breaks or much stretches a bond of the slab counts as reacted, and is used only where no other was found, or where most clusters react. A cluster is heaped if an atom sits on top of others, or stands over 1.2 Å above one and clearly further from the slab, so an upright one counts. Any other is called flat, and can be tilted, puckered or even three-dimensional. Either may be a saddle. This method missed our own marks against measurements. In r²SCAN+rVV10, dimers' binding on metals had a median error of 47% (0.09 eV; always guessing the measured median gives 34%), too strong in 6 of 14, with the right sign in 10 of 11 changes over 0.1 eV. Lone atoms' binding, nearly all on metals, had a median error of 26% (0.53 eV; always guessing the measured median gives 15%), too strong in 21 of 26, with the right sign in 48 of 62 changes over 0.1 eV. Whether the flat cluster of six is the lower gave the observed wetting in 50 of 59 pairs, and wrongly said 'wets' in 9 and 'does not wet' in 0, while guessing that metals alone are wetted gets 50. No nitride, silica or passivated face was among these. The search can miss a form's lowest cluster, and the slab, its mesh or a sheet's cell can be too small. A search of twice the effort from another seed, on 25 random pairs whose surface mostly stays intact, ended over 0.1 eV lower for 8 of 129 structures and as much higher for 1 (by at most 1.2 eV, or 11% of that one's binding against free atoms). It found 6 forms that the first hadn't, and missed 3. With a denser mesh (and a metal one layer thicker) or a wider sheet, the binding per atom of 12 clusters of four against free atoms moved by at most 0.09 eV (2%). Heaped less flat moved by at most 0.11 eV (10% of its mean size), but for one case whose new search missed the lowest heap, by 2.0 eV."], "members": [{"member": "2 atoms", "r²SCAN+rVV10": 2.67, "RPBE": 2.97, "PBEsol": 3.69}, {"member": "3 atoms", "r²SCAN+rVV10": 3.57, "RPBE": 3.59, "PBEsol": 4.12}, {"member": "4 atoms", "r²SCAN+rVV10": 3.8, "RPBE": 3.94, "PBEsol": 4.45}, {"member": "5 atoms", "note": "Its flat form's atoms differ in height by 1.0 Å, so that form isn't a level layer. A reacted structure lies 0.6 eV lower in r²SCAN+rVV10. Its own record lists doubts.", "r²SCAN+rVV10": 3.59, "RPBE": 3.86, "PBEsol": 4.38}, {"member": "6 atoms", "note": "Its own record lists doubts.", "r²SCAN+rVV10": 4.23, "RPBE": 4.78, "PBEsol": 5.04}], "agreement": {"margin": 0.05, "all methods": {"on_each_member's_sign": {"agree": 5, "disagree": 0}, "on_each_pair's_order": {"agree": 9, "disagree": 0, "too_close_to_tell": 1}}, "RPBE against r²SCAN+rVV10": {"on_each_member's_sign": {"agree": 5, "disagree": 0}, "on_each_pair's_order": {"agree": 9, "disagree": 0, "too_close_to_tell": 1}, "mean_difference": 0.256, "mean_absolute_difference_as_percent_of_the_mean_size": 7.2, "mean_absolute_difference_in_changes_between_members_as_percent_of_their_mean_size": 36.4}, "PBEsol against r²SCAN+rVV10": {"on_each_member's_sign": {"agree": 5, "disagree": 0}, "on_each_pair's_order": {"agree": 9, "disagree": 0, "too_close_to_tell": 1}, "mean_difference": 0.764, "mean_absolute_difference_as_percent_of_the_mean_size": 21.4, "mean_absolute_difference_in_changes_between_members_as_percent_of_their_mean_size": 32.8}}}, {"quantity": "energy per atom over the bulk metal, in eV", "methods_and_checks": ["Slab DFT in our DFT code, on the lowest flat and heaped clusters that a search with learned potentials and DFT found. Each semilocal method relaxed those, and any hybrid's or VASP's values are single points. A positive binding is a gain. One that breaks or much stretches a bond of the slab counts as reacted, and is used only where no other was found, or where most clusters react. A cluster is heaped if an atom sits on top of others, or stands over 1.2 Å above one and clearly further from the slab, so an upright one counts. Any other is called flat, and can be tilted, puckered or even three-dimensional. Either may be a saddle. This method missed our own marks against measurements. In r²SCAN+rVV10, dimers' binding on metals had a median error of 47% (0.09 eV; always guessing the measured median gives 34%), too strong in 6 of 14, with the right sign in 10 of 11 changes over 0.1 eV. Lone atoms' binding, nearly all on metals, had a median error of 26% (0.53 eV; always guessing the measured median gives 15%), too strong in 21 of 26, with the right sign in 48 of 62 changes over 0.1 eV. Whether the flat cluster of six is the lower gave the observed wetting in 50 of 59 pairs, and wrongly said 'wets' in 9 and 'does not wet' in 0, while guessing that metals alone are wetted gets 50. No nitride, silica or passivated face was among these. The search can miss a form's lowest cluster, and the slab, its mesh or a sheet's cell can be too small. A search of twice the effort from another seed, on 25 random pairs whose surface mostly stays intact, ended over 0.1 eV lower for 8 of 129 structures and as much higher for 1 (by at most 1.2 eV, or 11% of that one's binding against free atoms). It found 6 forms that the first hadn't, and missed 3. With a denser mesh (and a metal one layer thicker) or a wider sheet, the binding per atom of 12 clusters of four against free atoms moved by at most 0.09 eV (2%). Heaped less flat moved by at most 0.11 eV (10% of its mean size), but for one case whose new search missed the lowest heap, by 2.0 eV."], "members": [{"member": "2 atoms", "r²SCAN+rVV10": 4.41, "RPBE": 4.12, "PBEsol": 4.47}, {"member": "3 atoms", "r²SCAN+rVV10": 3.66, "RPBE": 3.42, "PBEsol": 3.71}, {"member": "4 atoms", "r²SCAN+rVV10": 3.23, "RPBE": 2.98, "PBEsol": 3.25}, {"member": "5 atoms", "note": "Its flat form's atoms differ in height by 1.0 Å, so that form isn't a level layer. A reacted structure lies 0.6 eV lower in r²SCAN+rVV10. Its own record lists doubts.", "r²SCAN+rVV10": 3.02, "RPBE": 2.73, "PBEsol": 2.98}, {"member": "6 atoms", "note": "Its own record lists doubts.", "r²SCAN+rVV10": 2.77, "RPBE": 2.41, "PBEsol": 2.7}], "agreement": {"margin": 0.04, "all methods": {"on_each_member's_sign": {"agree": 5, "disagree": 0}, "on_each_pair's_order": {"agree": 10, "disagree": 0}}, "RPBE against r²SCAN+rVV10": {"on_each_member's_sign": {"agree": 5, "disagree": 0}, "on_each_pair's_order": {"agree": 10, "disagree": 0}, "mean_difference": -0.286, "mean_absolute_difference_as_percent_of_the_mean_size": 8.4, "mean_absolute_difference_in_changes_between_members_as_percent_of_their_mean_size": 7.1}, "PBEsol against r²SCAN+rVV10": {"on_each_member's_sign": {"agree": 5, "disagree": 0}, "on_each_pair's_order": {"agree": 10, "disagree": 0}, "mean_difference": 0.004, "mean_absolute_difference_as_percent_of_the_mean_size": 1.4, "mean_absolute_difference_in_changes_between_members_as_percent_of_their_mean_size": 8.9}}}]}